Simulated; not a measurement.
{"material": "F-43m GaP(110) on R-3 CaSnO₃(01-12)", "family": "junctions of semiconductors and insulators", "design": {"substrate": "CaSnO3 R-3", "film": "GaP", "fit": 1}, "method": "One abrupt interface between two stoichiometric slabs in vacuum, at 0 K, with the film strained to the substrate. Indices are on the axes of each space group's standard setting. Each crystal was relaxed beforehand in r²SCAN+rVV10 in VASP. The learned potential PET-MAD ranked its faces and endings, and with D3 chose the arrangement, and but for magnetic metals and some other magnets set the film's thinning and inner displacements and each slab's far face, which DFT holds as they are. r²SCAN+rVV10 in our DFT code (PAW, 480 eV, dipole correction) relaxed up to 6 Å on each side of the interface, and the same atoms of each slab alone, for up to three pairs of endings. The values are those of the pair with the highest work of separation less the cost of its two cuts, which is the potential's less what the bare slabs gain in DFT. Band edges are those of the unstrained bulk crystals in HSE06, plus any spin–orbit shift from r²SCAN in VASP, lined up by the atoms' potentials in each slab's middle, and followed to the interface along any field there.", "check_against_measurements": {"summary": "The valence offsets were compared with published measurements on 103 pairs, whatever face was measured, and the conduction offsets on 40, many of them derived from measured gaps. They were 0.91 and 0.93 eV off (root mean square). Half of the valence offsets were within 0.38 eV, but 19 missed by over 1 eV, and the worst by 3.9 eV. Sorted afterwards, those with a face that is said to be made neutral by a partly filled plane, or with a warning of a field, did no better than predicting no change, and those with a gap of over 6 eV were about 1.2 eV off. The work and the dipole are unchecked. About a fifth of the library was added after this comparison: most of its magnets, ordered alloys and semimetals, every crystal of over 24 atoms, and those with Pr, Nd or a noble gas.", "properties": {"valence offset": {"bar": "missed, with a mean error in a change of 0.92 eV, against a bar of 0.35 and 1.76 for predicting no change", "least_change_taken_as_resolved": "0.95 eV"}, "conduction offset": {"bar": "missed, with a mean error in a change of 0.70 eV, against a bar of 0.35 and 1.42 for predicting no change", "least_change_taken_as_resolved": "0.95 eV"}}}, "known_limit": "Our DFT code often warns that a k-mesh, which is shifted off Γ, lacks the crystal's symmetry. For 107 bulk crystals with that warning, the HSE06 gaps were within 0.1 eV of VASP's. Its effect on the slabs is untested.", "warnings": ["Nothing tests how far the two crystals would react in time, or whether this interface could be grown. Other faces, endings or oxygen contents can give very different values."], "caution": "Some of these results are doubtful; see the notes after them.", "substrate": {"formula": "CaSnO3", "space_group": "R-3", "lattice_lengths_A": [5.504, 5.504, 15.254], "face": "(01-12)", "cells_in_the_ending": 1, "outer_planes_before_relaxing": "O₂, CaSn at 0.5 Å, O₂ at 1.3 Å, CaSnO at 2.2 Å", "on_the_relaxed_bare_face": "each element's outermost atom lies at a depth of 0.0 Å for O, 0.3 Å for Ca and 0.7 Å for Sn", "hse06_gap_eV": 4.8, "r2scan_rvv10_gap_without_spin_orbit_coupling_eV": 3.74, "spin_orbit_coupling_included": true, "bare_ionisation_energy_eV": 7.04, "bare_electron_affinity_eV": 2.23}, "film": {"formula": "GaP", "space_group": "F-43m", "lattice_lengths_A": [5.434, 5.434, 5.434], "face": "(110)", "cells_in_the_ending": 1, "outer_planes_before_relaxing": "GaP, GaP at 1.9 Å", "on_the_relaxed_bare_face": "each element's outermost atom lies at a depth of 0.0 Å for P and 0.6 Å for Ga", "note": "The lattice lengths are the unstrained crystal's, and the bare levels the strained film's.", "hse06_gap_eV": 2.21, "r2scan_rvv10_gap_without_spin_orbit_coupling_eV": 1.79, "spin_orbit_coupling_included": true, "bare_ionisation_energy_eV": 5.8, "bare_electron_affinity_eV": 3.59}, "fit": "3 cells of GaP(110) on 2 of CaSnO₃(01-12), with [001] along [2-1-10], in 66.0 Å² and 160 atoms; the film is strained by +4.0% and +1.3% in the plane and −0.9% along its normal", "values": {"valence_offset_eV": 2.99, "conduction_offset_eV": 0.4, "work_of_separation_J_per_m2": 1.23, "shortest_distance_across_A": 1.91, "interface_dipole_eV": 1.76, "alignment": "staggered (type II), with the lower conduction edge in CaSnO₃ and the higher valence edge in GaP"}, "standard_errors": {}, "definitions": {"valence_offset_eV": "The film's valence edge less the substrate's.", "conduction_offset_eV": "The film's conduction edge less the substrate's.", "work_of_separation_J_per_m2": "The energy to part the interface into two relaxed slabs, with the film still strained.", "shortest_distance_across_A": "The shortest distance between an atom of the substrate and one of the film.", "interface_dipole_eV": "How far joining raises the film's levels against the substrate's, from where a common vacuum level puts them."}, "search": ["the learned potential PET-MAD, with D3's dispersion, relaxed 32 placings, and has a work of separation of 1.23 J/m² for this one", "CaSnO₃ ends, before relaxing and in one cell of its face, in O₂, CaSn at 0.5 Å, O₂ at 1.3 Å, CaSnO at 2.2 Å", "GaP ends, before relaxing and in one cell of its face, in GaP, GaP at 1.9 Å"], "other_endings": [], "bonding": "shortest distance across 1.91 Å (Ga–O, the film's atom first); contacts within 1.17 times their covalent radii and 0.7 Å of both atoms' shortest: Ga–O 4.5 per nm² at 1.91–1.95 Å, P–Sn 3.0 per nm² at 2.59–2.70 Å, P–Ca 1.5 per nm² at 2.86 Å", "structure": {"cell_A": [[5.504, 0.0, 0.0], [0.0, 11.992, 0.0], [0.0, 0.0, 51.2]], "symbols": "O O Ca Sn O O Sn Ca O O O O Ca Sn O O Sn Ca O O O O Ca Sn O O Sn Ca O O O O Ca Sn O O Sn Ca O O O O Ca Sn O O Sn Ca O O O O Ca Sn O O Sn Ca O O O O Ca Sn O O Sn Ca O O O O Ca Sn O O Sn Ca O O O O Ca Sn O O Sn Ca O O O O Ca Sn O O Sn Ca O O Ga P Ga P Ga P Ga P Ga P Ga P Ga P Ga P Ga P Ga P Ga P Ga P Ga P Ga P Ga P Ga P Ga P Ga P Ga P Ga P Ga P Ga P Ga P Ga P Ga P Ga P Ga P Ga P Ga P Ga P", "substrate_atoms": 100, "positions_from_the_learned_potential_A": [[0.62, 4.53, 6.66], [1.69, 1.42, 6.94], [2.6, 3.56, 6.94], [0.04, 0.31, 7.31], [4.34, 1.91, 7.74], [3.8, 5.29, 7.99], [2.73, 0.9, 8.69], [5.46, 3.63, 8.81], [0.95, 5.94, 9.12], [2.1, 2.86, 9.24], [3.43, 0.98, 10.63], [4.55, 3.86, 10.91], [5.48, 0.1, 11.11], [2.75, 2.9, 11.19], [1.63, 4.47, 11.89], [1.12, 1.83, 12.06], [0.0, 3.41, 12.75], [2.75, 0.2, 12.88], [3.71, 2.45, 13.04], [4.84, 5.35, 13.3], [0.67, 3.48, 14.69], [1.79, 0.39, 14.95], [2.75, 2.63, 15.11], [5.5, 5.42, 15.24], [4.38, 1.0, 15.93], [3.88, 4.36, 16.11], [2.75, 5.94, 16.79], [0.0, 2.73, 16.93], [0.96, 4.97, 17.08], [2.09, 1.88, 17.34], [3.42, 0.01, 18.74], [4.54, 2.91, 18.99], [0.0, 5.16, 19.15], [2.75, 1.95, 19.29], [1.63, 3.52, 19.97], [1.12, 0.89, 20.15], [0.01, 2.45, 20.84], [2.74, 5.26, 20.95], [3.71, 1.54, 21.17], [4.83, 4.41, 21.35], [0.72, 2.58, 22.82], [1.82, 5.32, 23.17], [2.82, 1.7, 23.26], [5.49, 4.51, 23.25], [4.37, 0.05, 24.09], [4.05, 3.48, 24.27], [2.89, 5.12, 24.97], [0.1, 1.79, 25.16], [1.52, 3.77, 25.68], [1.86, 0.45, 25.67], [0.62, 10.53, 6.66], [1.69, 7.41, 6.94], [2.6, 9.55, 6.94], [0.04, 6.3, 7.31], [4.34, 7.9, 7.74], [3.8, 11.28, 7.99], [2.73, 6.9, 8.69], [5.46, 9.62, 8.81], [0.95, 11.93, 9.12], [2.1, 8.86, 9.24], [3.43, 6.97, 10.63], [4.55, 9.85, 10.91], [5.48, 6.1, 11.11], [2.75, 8.9, 11.19], [1.63, 10.46, 11.89], [1.12, 7.83, 12.06], [0.0, 9.41, 12.75], [2.75, 6.2, 12.88], [3.71, 8.44, 13.04], [4.84, 11.35, 13.3], [0.67, 9.47, 14.69], [1.79, 6.38, 14.95], [2.75, 8.63, 15.11], [5.5, 11.41, 15.24], [4.38, 6.99, 15.93], [3.88, 10.36, 16.11], [2.75, 11.93, 16.79], [0.0, 8.72, 16.93], [0.96, 10.97, 17.08], [2.09, 7.88, 17.34], [3.42, 6.0, 18.74], [4.54, 8.91, 18.99], [0.0, 11.15, 19.15], [2.75, 7.94, 19.29], [1.63, 9.52, 19.97], [1.12, 6.89, 20.15], [5.48, 8.47, 20.81], [2.75, 11.24, 20.96], [3.7, 7.48, 21.11], [4.86, 10.46, 21.34], [0.64, 8.52, 22.7], [1.8, 11.52, 23.0], [2.64, 7.69, 23.14], [0.03, 10.49, 23.28], [4.41, 6.13, 23.94], [3.87, 9.37, 23.91], [2.75, 10.83, 24.77], [5.36, 7.93, 25.12], [1.01, 9.83, 24.97], [1.96, 7.02, 25.41], [5.42, 5.76, 43.97], [1.03, 3.76, 44.54], [2.29, 3.76, 42.53], [3.63, 5.76, 42.47], [5.05, 5.76, 40.55], [0.91, 3.76, 40.58], [2.29, 3.76, 38.66], [3.64, 5.76, 38.66], [5.04, 5.76, 36.76], [0.88, 3.76, 36.76], [2.29, 3.76, 34.85], [3.64, 5.76, 34.85], [5.04, 5.76, 32.95], [0.88, 3.76, 32.95], [2.35, 3.79, 31.1], [3.65, 5.79, 31.04], [5.14, 5.72, 29.18], [0.9, 3.74, 29.28], [2.32, 3.63, 27.44], [3.68, 5.65, 27.37], [5.42, 9.76, 43.97], [1.03, 7.76, 44.54], [2.29, 7.76, 42.53], [3.63, 9.76, 42.47], [5.05, 9.76, 40.55], [0.91, 7.76, 40.58], [2.29, 7.76, 38.66], [3.64, 9.76, 38.66], [5.04, 9.76, 36.76], [0.88, 7.76, 36.76], [2.29, 7.76, 34.85], [3.64, 9.76, 34.85], [5.04, 9.76, 32.95], [0.88, 7.76, 32.95], [2.27, 7.79, 30.98], [3.66, 9.75, 31.0], [5.02, 9.79, 29.0], [0.86, 7.77, 29.02], [2.43, 7.63, 27.19], [3.51, 9.81, 27.16], [5.42, 1.76, 43.97], [1.03, 11.75, 44.54], [2.29, 11.76, 42.53], [3.63, 1.76, 42.47], [5.05, 1.76, 40.55], [0.91, 11.76, 40.58], [2.29, 11.76, 38.66], [3.64, 1.76, 38.66], [5.04, 1.76, 36.76], [0.88, 11.76, 36.76], [2.29, 11.76, 34.85], [3.64, 1.76, 34.85], [5.04, 1.76, 32.95], [0.88, 11.76, 32.95], [2.28, 11.72, 31.05], [3.6, 1.75, 31.14], [5.03, 1.8, 29.31], [0.83, 11.79, 29.18], [2.39, 0.04, 27.46], [3.82, 1.84, 27.4]], "relaxed_positions_A": [[0.62, 4.53, 6.66], [1.69, 1.42, 6.94], [2.6, 3.56, 6.94], [0.04, 0.31, 7.31], [4.34, 1.91, 7.74], [3.8, 5.29, 7.99], [2.73, 0.9, 8.69], [5.46, 3.63, 8.81], [0.95, 5.94, 9.12], [2.1, 2.86, 9.24], [3.43, 0.98, 10.63], [4.55, 3.86, 10.91], [5.48, 0.1, 11.11], [2.75, 2.9, 11.19], [1.63, 4.47, 11.89], [1.12, 1.83, 12.06], [0.0, 3.41, 12.75], [2.75, 0.2, 12.88], [3.71, 2.45, 13.04], [4.84, 5.35, 13.3], [0.67, 3.48, 14.69], [1.79, 0.39, 14.95], [2.75, 2.63, 15.11], [5.5, 5.42, 15.24], [4.38, 1.0, 15.93], [3.88, 4.36, 16.11], [2.75, 5.94, 16.79], [0.0, 2.73, 16.93], [0.96, 4.97, 17.08], [2.09, 1.88, 17.34], [3.42, 0.01, 18.74], [4.54, 2.91, 18.99], [0.0, 5.16, 19.15], [2.75, 1.95, 19.29], [1.63, 3.52, 19.97], [1.12, 0.89, 20.15], [0.01, 2.45, 20.84], [2.75, 5.26, 20.96], [3.71, 1.54, 21.16], [4.84, 4.41, 21.36], [0.72, 2.58, 22.82], [1.82, 5.32, 23.15], [2.82, 1.7, 23.28], [5.49, 4.51, 23.26], [4.37, 0.05, 24.08], [4.04, 3.49, 24.26], [2.88, 5.12, 24.96], [0.1, 1.79, 25.15], [1.5, 3.79, 25.67], [1.85, 0.45, 25.66], [0.62, 10.53, 6.66], [1.69, 7.41, 6.94], [2.6, 9.55, 6.94], [0.04, 6.3, 7.31], [4.34, 7.9, 7.74], [3.8, 11.28, 7.99], [2.73, 6.9, 8.69], [5.46, 9.62, 8.81], [0.95, 11.93, 9.12], [2.1, 8.86, 9.24], [3.43, 6.97, 10.63], [4.55, 9.85, 10.91], [5.48, 6.1, 11.11], [2.75, 8.9, 11.19], [1.63, 10.46, 11.89], [1.12, 7.83, 12.06], [0.0, 9.41, 12.75], [2.75, 6.2, 12.88], [3.71, 8.44, 13.04], [4.84, 11.35, 13.3], [0.67, 9.47, 14.69], [1.79, 6.38, 14.95], [2.75, 8.63, 15.11], [5.5, 11.41, 15.24], [4.38, 6.99, 15.93], [3.88, 10.36, 16.11], [2.75, 11.93, 16.79], [0.0, 8.72, 16.93], [0.96, 10.97, 17.08], [2.09, 7.88, 17.34], [3.42, 6.0, 18.74], [4.54, 8.91, 18.99], [0.0, 11.15, 19.15], [2.75, 7.94, 19.29], [1.63, 9.52, 19.97], [1.12, 6.89, 20.15], [5.48, 8.47, 20.81], [2.76, 11.24, 20.97], [3.7, 7.48, 21.11], [4.86, 10.46, 21.34], [0.64, 8.52, 22.69], [1.8, 11.51, 23.0], [2.64, 7.69, 23.14], [0.02, 10.49, 23.28], [4.42, 6.13, 23.92], [3.86, 9.37, 23.9], [2.75, 10.83, 24.78], [5.36, 7.92, 25.11], [1.0, 9.83, 24.97], [1.95, 7.02, 25.4], [5.43, 5.77, 43.97], [1.03, 3.77, 44.55], [2.3, 3.78, 42.53], [3.64, 5.77, 42.47], [5.06, 5.78, 40.55], [0.91, 3.78, 40.58], [2.29, 3.78, 38.67], [3.64, 5.77, 38.67], [5.05, 5.77, 36.77], [0.89, 3.78, 36.77], [2.29, 3.78, 34.86], [3.64, 5.77, 34.86], [5.05, 5.77, 32.96], [0.89, 3.78, 32.96], [2.34, 3.79, 31.11], [3.65, 5.8, 31.05], [5.14, 5.73, 29.2], [0.89, 3.74, 29.27], [2.3, 3.64, 27.44], [3.69, 5.64, 27.36], [5.43, 9.77, 43.97], [1.03, 7.77, 44.55], [2.3, 7.77, 42.53], [3.64, 9.77, 42.47], [5.06, 9.77, 40.55], [0.91, 7.77, 40.58], [2.29, 7.77, 38.67], [3.64, 9.77, 38.67], [5.05, 9.77, 36.77], [0.89, 7.77, 36.77], [2.29, 7.77, 34.86], [3.64, 9.77, 34.86], [5.05, 9.77, 32.96], [0.89, 7.77, 32.96], [2.27, 7.8, 30.99], [3.66, 9.76, 31.0], [5.02, 9.8, 29.01], [0.87, 7.77, 29.01], [2.43, 7.63, 27.18], [3.49, 9.83, 27.17], [5.43, 1.77, 43.97], [1.03, 11.77, 44.55], [2.3, 11.77, 42.53], [3.64, 1.78, 42.47], [5.06, 1.78, 40.55], [0.91, 11.77, 40.58], [2.29, 11.77, 38.67], [3.64, 1.78, 38.67], [5.05, 1.78, 36.77], [0.89, 11.77, 36.77], [2.29, 11.77, 34.86], [3.64, 1.78, 34.86], [5.05, 1.78, 32.96], [0.89, 11.77, 32.96], [2.28, 11.73, 31.05], [3.59, 1.76, 31.14], [5.02, 1.81, 29.31], [0.82, 11.81, 29.18], [2.37, 0.05, 27.46], [3.82, 1.86, 27.38]], "largest_force_eV_per_A": 0.061}, "notes_on_the_results": {"warnings": ["The crystals have begun to react or mix, and the values include that. These atoms have lost at least half of their shortest bonds to their own crystal, and are bonded to the other: 1 O of CaSnO₃ (from Sn to Ga)."]}, "run_times": ["structure search with the learned potential PET-MAD and D3 (160 atoms): 412 s on 16 vCPUs (AMD EPYC).", "r²SCAN+rVV10 potentials and edges of a bulk crystal in our DFT code, 2 runs (2 to 10 atoms): 3 to 6 s each on 16 vCPUs (AMD EPYC).", "HSE06 band edges of a bulk crystal in our DFT code, 2 runs (2 to 10 atoms): 8 to 25 s each on 16 vCPUs (Intel Xeon).", "r²SCAN+rVV10 relaxation of a slab in our DFT code, 3 runs (60 to 160 atoms): 46 to 464 s each on 16 vCPUs (AMD EPYC).", "r²SCAN+rVV10 single point of a slab in our DFT code, 3 runs (60 to 160 atoms): 21 to 143 s each on 16 vCPUs (AMD EPYC, Intel Xeon)."]}